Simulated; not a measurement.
{"formula": "Mg3Pd20Si6", "space_group": "Fm-3m", "property": "orbital make-up of the electronic states", "method": {"name": "r²SCAN, with Löwdin's projections of the states", "program": "our DFT code", "known_error": "In our tests on 61 crystals, our DFT code and VASP agreed within 0.05 eV on a centre and 1 point on a share nine times in ten, but another choice of orbitals often changes a share by 10 to 60% of itself, and typically moves a centre by 0.1 eV, or by 0.3 for an early metal's d and 0.7 for a metal's p."}, "notes": ["Our DFT code projects the states on free atoms' orbitals, made orthogonal by Löwdin's method, and our own script averages over energy, so counts and shares are approximate.", "A shell's centre is the mean energy of the middle 80% of its filled states, over all its element's atoms, and its marks are the means around their 10% and 90% points. Its count includes its share of the bonds, so a formally empty shell has one too.", "Energies are from the Fermi level, and states are counted down to −12 eV, or −17 for Si 3p. A shell may have gaps between its marks, so its centre is a mean and needn't be a level. Weight in a distant band can pull a mark far out, and the centre too.", "Densities of states are of both spins, and are converged to about 5%, except beside narrow peaks and in dips. Those at the Fermi level are averaged over about 0.1 eV, so beside a steep edge they take in its tail.", "The rest of the states lies in shells that aren't named, such as most elements' outer s, or in no orbital, as between the atoms. Most metals' empty p shells aren't projected on, so their neighbours' counts and shares take in part of that weight."], "structure": {"cell": {"a": 12.059}, "sites": [["Mg", "4a", 0, 0, 0], ["Mg", "8c", 0.25, 0.25, 0.25], ["Pd", "32f", 0.3804, 0.3804, 0.3804], ["Pd", "48h", 0, 0.1707, 0.1707], ["Si", "24e", 0.2708, 0, 0]], "relaxed_in": "r²SCAN", "starting_structure": "a guess, made by putting other elements into another crystal's structure, and relaxing or resizing it with learned potentials"}, "values": {"filled_shells": {"Pd 4d": {"electrons_per_atom": 9.4, "centre_eV": -3.28, "lower_mark_eV": -5.3, "upper_mark_eV": -1.4}, "Si 3p": {"electrons_per_atom": 2.7, "centre_eV": -4.66, "lower_mark_eV": -6.5, "upper_mark_eV": -0.8}}, "states_at_the_fermi_level_per_eV_per_atom": 0.36, "mean_states_per_eV_per_atom_in_ranges_from_the_fermi_level": {"−1.5 to 0 eV": 0.65, "−0.3 to 0 eV": 0.3, "0 to 0.3 eV": 0.44, "0 to 1.5 eV": 0.29}, "shares_at_the_fermi_level_percent": {"Pd 4d": 45, "Si 3p": 28, "the rest": 26}, "states_at_the_fermi_level_per_eV_per_atom_of_its_element": {"Pd 4d": 0.24, "Si 3p": 0.49}}, "ground_state": {"method": "r²SCAN", "program": "our DFT code", "energy_above_hull_meV_per_atom": 6, "magnetic_order": "none"}, "notes_on_the_results": {"notes": ["Within 1.5 eV of the Fermi level the density of states, per eV and atom and averaged over about 0.1 eV, is highest (1.58) at −1.30 eV. Within 1.5 eV of the Fermi level it is lowest (0.17) at +0.60 eV."]}, "run_times": {"this_property": ["Our DFT code, r²SCAN single point with density of states (29 atoms, 5×5×5 k-mesh, 10×10×10 k-mesh for the density of states): 72 s on 16 vCPUs (Intel Xeon)."]}}